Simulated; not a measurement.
{"material": "P6₃/mmc Ti₂AlN(0001) on Ia-3 Dy₂O₃(110)", "family": "metals on semiconductors and insulators", "design": {"substrate": "Dy2O3", "film": "Ti2AlN", "fit": 1}, "method": "One abrupt interface between two stoichiometric slabs in vacuum, at 0 K, with the film strained to the substrate. Indices are on the axes of each space group's standard setting. Each crystal was relaxed beforehand in r²SCAN+rVV10 in VASP. The learned potential PET-MAD ranked its faces and endings, and with D3 chose the arrangement, and but for magnetic metals and some other magnets set the film's thinning and inner displacements and each slab's far face, which DFT holds as they are. r²SCAN+rVV10 in our DFT code (PAW, 480 eV, dipole correction) relaxed up to 6 Å on each side of the interface, and the same atoms of each slab alone, for up to three pairs of endings. The values are those of the pair with the highest work of separation less the cost of its two cuts, which is the potential's less what the bare slabs gain in DFT. Band edges are those of the unstrained bulk crystals in HSE06, plus any spin–orbit shift from r²SCAN in VASP, lined up by the atoms' potentials in each slab's middle, and followed to the interface along any field there.", "check_against_measurements": {"summary": "The barriers were compared with published measurements on 249 pairs, whatever face was measured and with a pair's two barriers related by its measured gap, and were 0.45 eV off for electrons and 0.53 for holes (root mean square), with the largest misses on wide gaps. Their differences between two substrates under one metal beat predicting none, though for electrons only narrowly without the gaps of over 5 eV, but those between two metals on one substrate didn't: they were 0.44 eV off against 0.38, though 70% of those measured at 0.2 eV or more had the right sign. The works were compared with those of 62 pairs, mostly from liquid drops on ceramics or glass and then raised by 28% (the median by which the solid metals' calculated surface energies exceed their liquids' measured surface tensions), and were 0.76 J/m² too high on average, most of all on nitrides, SiC and diamond, and their differences were worse than predicting none (1.04 against 0.54 J/m²). The dipole is unchecked. Where two metals' barriers were calculated to differ by 0.65 eV or more, the measured difference was typically a third of that, so a ranking of metals is the calculation's, and may not hold in real contacts. The 25 electron barriers that were calculated at 0.6 eV or less, with 1.5 eV or more for holes, were 0.5 eV too low on average. About a fifth of the library was added after this comparison: most of its magnets, ordered alloys and semimetals, every crystal of over 24 atoms, and those with Pr, Nd or a noble gas. Eleven electron barriers with those metals, seven of them Cr's, were then 0.77 eV off, or 0.43 without Cr on BN, which was 2.2 eV too low. Three more were stopped unfinished.", "properties": {"electron barrier": {"bar": "missed, with an error in a change of substrate of 0.63 eV, against a bar of 0.40 and 1.31 for predicting no change", "least_change_taken_as_resolved": "0.65 eV"}, "hole barrier": {"bar": "missed, with an error in a change of substrate of 0.80 eV, against a bar of 0.40 and 1.71 for predicting no change", "least_change_taken_as_resolved": "0.8 eV"}}, "failed": {"a barrier's change between two metals on one substrate": "an error of 0.44 eV, against a bar of 0.40 and 0.38 for predicting no change", "work of separation": "an error in a change of 1.04 J/m², against a bar of 0.45 and 0.54 for predicting no change"}}, "known_limit": "Against measurements of liquid metals on crystals with a gap, this method's works of separation did worse than predicting no change. They are those of ideal, clean faces, and can be many times the measured ones, above all on diamond, SiC and nitrides. Where our DFT code holds a lanthanide's 4f shell in the core, it uses pslibrary's PAW files with an added f projector. That projector was set by agreement with VASP, so a repeat in VASP isn't wholly independent.", "warnings": ["The 4f electrons of Dy are held in the core, as for a trivalent atom, by pslibrary's PAW files with an added f projector that was set by agreement with VASP.", "Only those faces of Dy₂O₃ that have small cells were tried, so it may have one of lower energy.", "Nothing tests how far the two crystals would react in time, or whether this interface could be grown. Other faces, endings or oxygen contents can give very different values."], "caution": "Some of these results are doubtful; see the notes after them.", "substrate": {"formula": "Dy2O3", "space_group": "Ia-3", "lattice_lengths_A": [10.57, 10.57, 10.57], "face": "(110)", "cells_in_the_ending": 1, "outer_planes_before_relaxing": "DyO₃, Dy₃O₂ at 0.4 Å, O at 0.6 Å, Dy₃O₃ at 2.1 Å", "on_the_relaxed_bare_face": "each element's outermost atom lies at a depth of 0.0 Å for O and 0.2 Å for Dy", "hse06_gap_eV": 5.49, "r2scan_rvv10_gap_without_spin_orbit_coupling_eV": 4.43, "spin_orbit_coupling_included": true, "bare_ionisation_energy_eV": 6.06, "bare_electron_affinity_eV": 0.57}, "film": {"formula": "Ti2AlN", "space_group": "P6_3/mmc", "lattice_lengths_A": [2.975, 2.975, 13.605], "face": "(0001)", "cells_in_the_ending": 1, "outer_planes_before_relaxing": "Ti, N at 1.2 Å, Ti at 2.3 Å", "on_the_relaxed_bare_face": "each element's outermost atom lies at a depth of 0.0 Å for Ti, 1.1 Å for N and 4.5 Å for Al", "note": "The lattice lengths are the unstrained crystal's, and the bare levels the strained film's.", "bare_work_function_eV": 4.91}, "fit": "20 cells of Ti₂AlN(0001) on 2 of Dy₂O₃(110), with [10-10] along [001], in 158.0 Å² and 360 atoms; the film is strained by +2.6% and +0.5% in the plane and −0.7% along its normal", "values": {"electron_barrier_eV": 1.07, "hole_barrier_eV": 4.42, "work_of_separation_J_per_m2": 1.87, "shortest_distance_across_A": 1.96, "interface_dipole_eV": 3.26}, "standard_errors": {}, "definitions": {"electron_barrier_eV": "The substrate's conduction edge less the Fermi level.", "hole_barrier_eV": "The Fermi level less the substrate's valence edge.", "work_of_separation_J_per_m2": "The energy to part the interface into two relaxed slabs, with the film still strained.", "shortest_distance_across_A": "The shortest distance between an atom of the substrate and one of the film.", "interface_dipole_eV": "How far joining raises the film's levels against the substrate's, from where a common vacuum level puts them."}, "search": ["the learned potential PET-MAD, with D3's dispersion, relaxed 64 placings of 4 pairs of endings, and has a work of separation of 2.12 J/m² for this one", "Dy₂O₃ ends, before relaxing and in one cell of its face, in DyO₃, Dy₃O₂ at 0.4 Å, O at 0.6 Å, Dy₃O₃ at 2.1 Å", "Ti₂AlN ends, before relaxing and in one cell of its face, in Ti, N at 1.2 Å, Ti at 2.3 Å", "the potential has no spin, and was given Y in place of Dy"], "other_endings": ["in the same DFT with Dy₂O₃ ending in Dy₃O₃, DyO₃ at 0.4 Å, DyO₃ at 1.9 Å, Dy₃O₂ at 2.2 Å, which ranks 0.10 J/m² behind: electron barrier 1.31 eV, hole barrier 4.18 eV, dipole +3.23 eV and work of separation 1.78 J/m², with a bare ionisation energy of 5.86 eV for Dy₂O₃ and Ti–O nearest across (its joined cell's furthest atom, of O, moved 1.53 Å; less sure, for a rearranged joined cell and the start of a reaction or of mixing)", "in the same DFT with Dy₂O₃ ending in Dy₃O₃, DyO₃ at 0.4 Å, DyO₃ at 1.9 Å, Dy₃O₂ at 2.2 Å and Ti₂AlN ending in Al, Ti at 2.2 Å, which ranks 0.60 J/m² behind: electron barrier 1.33 eV, hole barrier 4.16 eV, dipole +2.35 eV and work of separation 1.27 J/m², with a bare ionisation energy of 5.86 eV for Dy₂O₃, a bare work function of 4.05 eV for Ti₂AlN and Al–O nearest across (its joined cell's furthest atom, of Al, moved 0.83 Å)"], "bonding": "shortest distance across 1.96 Å (Ti–O, the film's atom first); contacts within 1.17 times their covalent radii and 0.7 Å of both atoms' shortest: Ti–O 8.9 per nm² at 1.96–2.23 Å, Ti–Dy 5.1 per nm² at 2.99–3.43 Å", "structure": {"cell_A": [[6.102, 8.63, 0.0], [-12.205, 8.63, 0.0], [0.0, 0.0, 44.8]], "symbols": "Dy O O O Dy Dy O O O Dy O Dy O O Dy Dy O O Dy O Dy O O O Dy Dy O O O Dy O Dy O O Dy Dy O O Dy O Dy O O O Dy Dy O O O Dy O Dy O O Dy Dy O O Dy O Dy O O O Dy Dy O O O Dy O Dy O O Dy Dy O O Dy O Dy O O O Dy Dy O O O Dy O Dy O O Dy Dy O O Dy O Dy O O O Dy Dy O O O Dy O Dy O O Dy Dy O O Dy O Dy O O O Dy Dy O O O Dy O Dy O O Dy Dy O O Dy O Dy O O O Dy Dy O O O Dy O Dy O O Dy Dy O O Dy O Dy O O O Dy Dy O O O Dy O Dy O O Dy Dy O O Dy O Dy O O O Dy Dy O O O Dy O Dy O O Dy Dy O O Dy O Al Ti N Ti Al Ti N Ti Al Ti N Ti Al Ti N Ti Al Ti N Ti Al Ti N Ti Al Ti N Ti Al Ti N Ti Al Ti N Ti Al Ti N Ti Al Ti N Ti Al Ti N Ti Al Ti N Ti Al Ti N Ti Al Ti N Ti Al Ti N Ti Al Ti N Ti Al Ti N Ti Al Ti N Ti Al Ti N Ti Al Ti N Ti Al Ti N Ti Al Ti N Ti Al Ti N Ti Al Ti N Ti Al Ti N Ti Al Ti N Ti Al Ti N Ti Al Ti N Ti Al Ti N Ti Al Ti N Ti Al Ti N Ti Al Ti N Ti Al Ti N Ti Al Ti N Ti Al Ti N Ti Al Ti N Ti Al Ti N Ti Al Ti N Ti Al Ti N Ti", "substrate_atoms": 200, "positions_from_the_learned_potential_A": [[1.73, 5.12, 7.05], [5.41, 7.99, 7.02], [-7.06, 9.45, 7.01], [-8.28, 13.76, 7.09], [-7.83, 11.55, 7.26], [-1.75, 7.25, 7.27], [-5.72, 11.9, 7.41], [2.04, 3.06, 7.34], [-0.43, 5.51, 7.22], [-4.91, 9.81, 7.43], [-0.76, 8.54, 8.64], [4.39, 6.59, 8.64], [2.03, 6.39, 8.77], [-0.49, 2.27, 8.93], [-1.5, 4.28, 8.89], [-7.66, 8.61, 8.96], [-5.61, 14.95, 9.04], [-8.19, 10.8, 9.28], [-10.52, 10.64, 9.24], [-5.42, 8.72, 9.29], [-1.33, 7.39, 10.66], [-5.62, 11.87, 10.71], [-8.14, 14.23, 10.68], [-0.47, 5.25, 10.79], [1.72, 5.67, 10.89], [-4.4, 9.99, 10.87], [2.05, 3.47, 10.96], [0.83, 7.83, 11.03], [-11.36, 9.42, 11.05], [-7.81, 12.02, 11.11], [3.9, 8.62, 12.42], [-4.77, 13.08, 12.5], [-2.32, 6.71, 12.51], [-8.43, 10.47, 12.65], [4.58, 6.47, 12.74], [1.53, 2.16, 12.74], [-0.73, 2.48, 12.83], [2.32, 6.24, 12.97], [1.72, 8.49, 12.98], [-6.95, 12.95, 13.06], [-4.38, 9.57, 14.37], [2.2, 3.51, 14.44], [-0.85, 5.11, 14.45], [-11.21, 9.49, 14.53], [-1.72, 7.27, 14.61], [-7.82, 11.59, 14.61], [0.47, 7.7, 14.69], [5.11, 7.37, 14.76], [-6.58, 9.72, 14.77], [1.33, 5.53, 14.85], [-6.83, 12.86, 16.16], [1.33, 2.3, 16.24], [-4.05, 10.74, 16.25], [2.58, 6.61, 16.39], [-7.63, 8.63, 16.48], [-1.53, 4.32, 16.48], [-8.68, 10.65, 16.57], [-2.05, 6.52, 16.71], [-7.43, 14.96, 16.72], [0.73, 4.4, 16.8], [-7.43, 11.73, 18.1], [0.47, 7.54, 18.18], [-11.21, 9.89, 18.19], [-6.58, 9.56, 18.27], [-4.38, 9.99, 18.35], [1.72, 5.67, 18.35], [5.11, 7.77, 18.42], [-5.25, 12.15, 18.5], [-8.3, 13.75, 18.51], [-1.72, 7.69, 18.59], [0.83, 4.32, 19.92], [-7.83, 8.76, 19.98], [-8.39, 11.0, 20.07], [-5.42, 14.79, 20.2], [-10.65, 10.77, 20.19], [4.57, 6.46, 20.21], [2.34, 6.81, 20.31], [-3.77, 10.48, 20.55], [-1.33, 4.2, 20.41], [-10.03, 8.61, 20.5], [1.71, 5.27, 21.85], [5.16, 7.82, 22.16], [-6.89, 9.43, 22.07], [-8.11, 13.74, 22.0], [-7.82, 11.57, 22.18], [-1.71, 7.34, 22.0], [-5.56, 11.95, 22.26], [2.03, 3.1, 22.22], [-0.55, 5.47, 22.31], [-4.74, 9.81, 22.4], [-0.89, 8.59, 23.55], [4.38, 6.45, 23.78], [2.22, 6.62, 23.45], [-0.83, 2.26, 24.15], [-1.6, 4.3, 23.92], [-7.87, 8.54, 23.89], [-5.49, 14.94, 24.2], [-8.32, 10.85, 24.3], [-10.7, 10.64, 24.02], [-5.06, 7.78, 25.39], [-1.32, 13.75, 7.05], [-3.74, 7.99, 7.02], [2.09, 9.45, 7.01], [-5.23, 5.13, 7.09], [1.32, 11.55, 7.26], [-4.8, 15.88, 7.27], [-2.67, 3.27, 7.41], [-1.01, 11.7, 7.34], [-3.49, 14.14, 7.22], [4.25, 9.81, 7.43], [-9.91, 8.54, 8.64], [-4.77, 6.59, 8.64], [-7.12, 6.39, 8.77], [-3.54, 10.9, 8.93], [-4.55, 12.91, 8.89], [1.5, 8.61, 8.96], [-2.56, 6.32, 9.04], [0.96, 10.8, 9.28], [-1.37, 10.64, 9.24], [3.73, 8.72, 9.29], [-4.38, 16.02, 10.66], [-2.57, 3.24, 10.71], [-5.09, 5.6, 10.68], [-3.53, 13.88, 10.79], [-7.43, 5.67, 10.89], [-1.35, 1.36, 10.87], [-1.0, 12.1, 10.96], [-8.32, 7.83, 11.03], [-2.2, 9.42, 11.05], [-4.76, 3.39, 11.11], [-5.25, 8.62, 12.42], [-1.72, 4.45, 12.5], [-5.38, 15.34, 12.51], [0.73, 10.47, 12.65], [-4.58, 6.47, 12.74], [-1.53, 10.79, 12.74], [-3.78, 11.11, 12.83], [-6.83, 6.24, 12.97], [-7.43, 8.49, 12.98], [-3.9, 4.32, 13.06], [-1.33, 0.94, 14.37], [-0.85, 12.14, 14.44], [-3.9, 13.74, 14.45], [-2.05, 9.49, 14.53], [-4.77, 15.9, 14.61], [1.33, 11.59, 14.61], [-8.68, 7.7, 14.69], [-4.05, 7.37, 14.76], [2.58, 9.72, 14.77], [-1.72, 14.16, 14.85], [-3.78, 4.23, 16.16], [-1.72, 10.93, 16.24], [-1.0, 2.11, 16.25], [-6.58, 6.61, 16.39], [1.53, 8.63, 16.48], [-4.58, 12.95, 16.48], [0.47, 10.65, 16.57], [-5.11, 15.15, 16.71], [-4.38, 6.33, 16.72], [-2.32, 13.03, 16.8], [-4.38, 3.1, 18.1], [-8.68, 7.54, 18.18], [-2.05, 9.89, 18.19], [2.58, 9.56, 18.27], [-1.33, 1.36, 18.35], [-7.43, 5.67, 18.35], [-4.05, 7.77, 18.42], [-2.2, 3.52, 18.5], [-5.25, 5.12, 18.51], [-10.88, 7.69, 18.59], [-2.23, 12.93, 19.92], [1.35, 8.74, 19.95], [0.73, 10.99, 19.97], [-2.35, 6.18, 20.14], [-1.54, 10.8, 20.15], [-4.6, 6.49, 20.19], [-6.82, 6.8, 20.29], [-0.73, 1.9, 20.54], [-4.42, 12.81, 20.46], [-0.84, 8.65, 20.52], [-7.43, 5.29, 21.82], [-3.9, 7.69, 22.23], [2.15, 9.49, 22.12], [-5.1, 5.11, 21.88], [1.34, 11.61, 21.94], [-4.81, 15.91, 22.14], [-2.58, 3.39, 22.12], [-0.92, 11.68, 22.21], [-3.53, 14.03, 22.26], [-1.75, 1.26, 22.36], [-9.91, 8.77, 23.29], [-4.8, 6.26, 23.77], [-6.88, 6.64, 23.45], [-3.64, 10.63, 24.19], [-4.46, 12.92, 23.94], [1.24, 8.43, 23.9], [-2.61, 6.02, 25.21], [0.48, 10.29, 25.28], [-1.49, 10.6, 23.99], [2.98, 8.61, 25.35], [-9.93, 11.14, 37.79], [-10.95, 9.72, 35.57], [-9.22, 9.58, 34.41], [-9.93, 11.16, 33.27], [-10.94, 9.73, 31.08], [-9.91, 11.16, 28.9], [-9.23, 9.56, 27.82], [-10.95, 9.68, 26.84], [2.58, 5.53, 37.79], [1.56, 4.11, 35.57], [-8.91, 12.6, 34.41], [2.58, 5.55, 33.27], [1.57, 4.12, 31.08], [2.55, 5.56, 28.9], [-8.94, 12.57, 27.77], [1.54, 4.09, 26.66], [-6.88, 15.46, 37.79], [-7.9, 14.03, 35.57], [-6.17, 13.89, 34.41], [-6.88, 15.48, 33.27], [-7.89, 14.04, 31.08], [-6.86, 15.47, 28.89], [-6.19, 13.87, 27.78], [-7.93, 13.99, 26.77], [-0.47, 1.22, 37.79], [4.61, 8.42, 35.57], [-5.86, 16.91, 34.41], [-0.47, 1.24, 33.27], [4.62, 8.44, 31.08], [-0.5, 1.24, 28.88], [-5.88, 16.86, 27.75], [4.54, 8.36, 26.65], [-0.17, 4.24, 37.79], [-1.18, 2.81, 35.57], [0.54, 2.67, 34.41], [-0.17, 4.26, 33.27], [-1.18, 2.83, 31.08], [-0.18, 4.26, 28.86], [0.56, 2.68, 27.79], [-1.08, 2.75, 26.46], [0.14, 7.26, 37.79], [-0.88, 5.83, 35.57], [0.85, 5.69, 34.41], [0.14, 7.28, 33.27], [-0.88, 5.85, 31.08], [0.13, 7.29, 28.84], [0.84, 5.7, 27.73], [-0.91, 5.84, 26.58], [2.88, 8.55, 37.79], [1.87, 7.13, 35.57], [3.6, 6.99, 34.41], [2.88, 8.57, 33.27], [1.87, 7.14, 31.08], [2.88, 8.59, 28.88], [3.6, 6.98, 27.81], [1.93, 7.14, 26.62], [-2.91, 2.94, 37.79], [2.17, 10.15, 35.57], [3.9, 10.01, 34.41], [-2.91, 2.96, 33.27], [2.18, 10.16, 31.08], [-2.89, 2.97, 28.82], [3.91, 10.01, 27.69], [2.17, 10.15, 26.55], [-2.61, 5.96, 37.79], [-3.63, 4.54, 35.57], [-1.9, 4.4, 34.41], [-2.61, 5.98, 33.27], [-3.62, 4.55, 31.08], [-2.6, 6.0, 28.86], [-1.87, 4.4, 27.72], [-3.55, 4.58, 26.56], [-2.3, 8.98, 37.79], [-3.32, 7.56, 35.57], [-1.59, 7.42, 34.41], [-2.3, 9.0, 33.27], [-3.32, 7.57, 31.08], [-2.31, 9.01, 28.82], [-1.59, 7.44, 27.69], [-3.34, 7.5, 26.55], [0.44, 10.28, 37.79], [-0.57, 8.85, 35.57], [1.15, 8.71, 34.41], [0.44, 10.3, 33.27], [-0.57, 8.87, 31.08], [0.47, 10.33, 28.86], [1.17, 8.73, 27.74], [-0.54, 8.94, 26.6], [-5.36, 4.67, 37.79], [-0.27, 11.87, 35.57], [1.46, 11.73, 34.41], [-5.35, 4.69, 33.27], [-0.26, 11.89, 31.08], [-5.33, 4.69, 28.84], [1.49, 11.76, 27.69], [-0.23, 11.88, 26.56], [-5.05, 7.69, 37.79], [-6.07, 6.26, 35.57], [-4.34, 6.12, 34.41], [-5.05, 7.71, 33.27], [-6.06, 6.28, 31.08], [-5.03, 7.72, 28.88], [-4.33, 6.14, 27.73], [-6.07, 6.33, 26.63], [-4.74, 10.71, 37.79], [-5.76, 9.29, 35.57], [-4.03, 9.15, 34.41], [-4.74, 10.73, 33.27], [-5.76, 9.3, 31.08], [-4.73, 10.7, 28.88], [-4.03, 9.15, 27.68], [-5.79, 9.2, 26.62], [-2.0, 12.0, 37.79], [-3.02, 10.58, 35.57], [-1.29, 10.44, 34.41], [-2.0, 12.02, 33.27], [-3.01, 10.59, 31.08], [-1.98, 12.01, 28.86], [-1.28, 10.47, 27.73], [-3.1, 10.65, 26.5], [-7.8, 6.39, 37.79], [-2.71, 13.6, 35.57], [-0.98, 13.46, 34.41], [-7.8, 6.41, 33.27], [-2.71, 13.61, 31.08], [-7.77, 6.39, 28.91], [-0.97, 13.45, 27.73], [-2.73, 13.58, 26.67], [-7.49, 9.41, 37.79], [-8.51, 7.99, 35.57], [-6.78, 7.85, 34.41], [-7.49, 9.43, 33.27], [-8.5, 8.0, 31.08], [-7.49, 9.46, 28.9], [-6.78, 7.86, 27.81], [-8.55, 7.97, 26.82], [-7.19, 12.43, 37.79], [-8.2, 11.01, 35.57], [-6.47, 10.87, 34.41], [-7.19, 12.46, 33.27], [-8.2, 11.02, 31.08], [-7.23, 12.41, 28.91], [-6.51, 10.85, 27.76], [-8.22, 10.95, 26.21], [-4.44, 13.73, 37.79], [-5.46, 12.31, 35.57], [-3.73, 12.17, 34.41], [-4.44, 13.75, 33.27], [-5.45, 12.32, 31.08], [-4.46, 13.77, 28.89], [-3.73, 12.18, 27.79], [-5.5, 12.29, 26.79], [-10.24, 8.12, 37.79], [-5.15, 15.33, 35.57], [-3.42, 15.19, 34.41], [-10.24, 8.14, 33.27], [-5.15, 15.34, 31.08], [-10.28, 8.07, 28.91], [-3.45, 15.14, 27.76], [-5.32, 15.21, 26.15]], "relaxed_positions_A": [[1.73, 5.12, 7.05], [5.41, 7.99, 7.02], [-7.06, 9.45, 7.01], [-8.28, 13.76, 7.09], [-7.83, 11.55, 7.26], [-1.75, 7.25, 7.27], [-5.72, 11.9, 7.41], [2.04, 3.06, 7.34], [-0.43, 5.51, 7.22], [-4.91, 9.81, 7.43], [-0.76, 8.54, 8.64], [4.39, 6.59, 8.64], [2.03, 6.39, 8.77], [-0.49, 2.27, 8.93], [-1.5, 4.28, 8.89], [-7.66, 8.61, 8.96], [-5.61, 14.95, 9.04], [-8.19, 10.8, 9.28], [-10.52, 10.64, 9.24], [-5.42, 8.72, 9.29], [-1.33, 7.39, 10.66], [-5.62, 11.87, 10.71], [-8.14, 14.23, 10.68], [-0.47, 5.25, 10.79], [1.72, 5.67, 10.89], [-4.4, 9.99, 10.87], [2.05, 3.47, 10.96], [0.83, 7.83, 11.03], [-11.36, 9.42, 11.05], [-7.81, 12.02, 11.11], [3.9, 8.62, 12.42], [-4.77, 13.08, 12.5], [-2.32, 6.71, 12.51], [-8.43, 10.47, 12.65], [4.58, 6.47, 12.74], [1.53, 2.16, 12.74], [-0.73, 2.48, 12.83], [2.32, 6.24, 12.97], [1.72, 8.49, 12.98], [-6.95, 12.95, 13.06], [-4.38, 9.57, 14.37], [2.2, 3.51, 14.44], [-0.85, 5.11, 14.45], [-11.21, 9.49, 14.53], [-1.72, 7.27, 14.61], [-7.82, 11.59, 14.61], [0.47, 7.7, 14.69], [5.11, 7.37, 14.76], [-6.58, 9.72, 14.77], [1.33, 5.53, 14.85], [-6.83, 12.86, 16.16], [1.33, 2.3, 16.24], [-4.05, 10.74, 16.25], [2.58, 6.61, 16.39], [-7.63, 8.63, 16.48], [-1.53, 4.32, 16.48], [-8.68, 10.65, 16.57], [-2.05, 6.52, 16.71], [-7.43, 14.96, 16.72], [0.73, 4.4, 16.8], [-7.43, 11.73, 18.1], [0.47, 7.54, 18.18], [-11.21, 9.89, 18.19], [-6.58, 9.56, 18.27], [-4.38, 9.99, 18.35], [1.72, 5.67, 18.35], [5.11, 7.77, 18.42], [-5.25, 12.15, 18.5], [-8.3, 13.75, 18.51], [-1.72, 7.69, 18.59], [0.85, 4.32, 19.9], [-7.85, 8.77, 20.01], [-8.4, 11.01, 20.03], [-5.4, 14.78, 20.15], [-10.64, 10.77, 20.23], [4.57, 6.44, 20.24], [2.34, 6.79, 20.28], [-3.78, 10.49, 20.45], [-1.32, 4.21, 20.42], [-10.04, 8.6, 20.47], [1.75, 5.27, 21.87], [5.16, 7.78, 22.1], [-6.95, 9.43, 22.04], [-8.11, 13.74, 22.01], [-7.84, 11.54, 22.24], [-1.68, 7.35, 22.0], [-5.62, 12.0, 22.14], [2.08, 3.09, 22.23], [-0.53, 5.47, 22.3], [-4.76, 9.83, 22.26], [-0.74, 8.77, 23.25], [4.39, 6.44, 23.8], [2.28, 6.74, 23.33], [-0.52, 2.35, 23.57], [-1.47, 4.22, 23.89], [-7.88, 8.51, 23.94], [-5.5, 14.94, 24.2], [-8.3, 10.77, 24.34], [-10.62, 10.55, 24.03], [-5.07, 7.69, 25.47], [-1.32, 13.75, 7.05], [-3.74, 7.99, 7.02], [2.09, 9.45, 7.01], [-5.23, 5.13, 7.09], [1.32, 11.55, 7.26], [-4.8, 15.88, 7.27], [-2.67, 3.27, 7.41], [-1.01, 11.7, 7.34], [-3.49, 14.14, 7.22], [4.25, 9.81, 7.43], [-9.91, 8.54, 8.64], [-4.77, 6.59, 8.64], [-7.12, 6.39, 8.77], [-3.54, 10.9, 8.93], [-4.55, 12.91, 8.89], [1.5, 8.61, 8.96], [-2.56, 6.32, 9.04], [0.96, 10.8, 9.28], [-1.37, 10.64, 9.24], [3.73, 8.72, 9.29], [-4.38, 16.02, 10.66], [-2.57, 3.24, 10.71], [-5.09, 5.6, 10.68], [-3.53, 13.88, 10.79], [-7.43, 5.67, 10.89], [-1.35, 1.36, 10.87], [-1.0, 12.1, 10.96], [-8.32, 7.83, 11.03], [-2.2, 9.42, 11.05], [-4.76, 3.39, 11.11], [-5.25, 8.62, 12.42], [-1.72, 4.45, 12.5], [-5.38, 15.34, 12.51], [0.73, 10.47, 12.65], [-4.58, 6.47, 12.74], [-1.53, 10.79, 12.74], [-3.78, 11.11, 12.83], [-6.83, 6.24, 12.97], [-7.43, 8.49, 12.98], [-3.9, 4.32, 13.06], [-1.33, 0.94, 14.37], [-0.85, 12.14, 14.44], [-3.9, 13.74, 14.45], [-2.05, 9.49, 14.53], [-4.77, 15.9, 14.61], [1.33, 11.59, 14.61], [-8.68, 7.7, 14.69], [-4.05, 7.37, 14.76], [2.58, 9.72, 14.77], [-1.72, 14.16, 14.85], [-3.78, 4.23, 16.16], [-1.72, 10.93, 16.24], [-1.0, 2.11, 16.25], [-6.58, 6.61, 16.39], [1.53, 8.63, 16.48], [-4.58, 12.95, 16.48], [0.47, 10.65, 16.57], [-5.11, 15.15, 16.71], [-4.38, 6.33, 16.72], [-2.32, 13.03, 16.8], [-4.38, 3.1, 18.1], [-8.68, 7.54, 18.18], [-2.05, 9.89, 18.19], [2.58, 9.56, 18.27], [-1.33, 1.36, 18.35], [-7.43, 5.67, 18.35], [-4.05, 7.77, 18.42], [-2.2, 3.52, 18.5], [-5.25, 5.12, 18.51], [-10.88, 7.69, 18.59], [-2.2, 12.92, 19.9], [1.35, 8.74, 19.98], [0.74, 11.0, 19.97], [-2.33, 6.18, 20.11], [-1.52, 10.8, 20.21], [-4.6, 6.49, 20.21], [-6.82, 6.79, 20.27], [-0.75, 1.91, 20.43], [-4.4, 12.82, 20.46], [-0.85, 8.62, 20.46], [-7.4, 5.29, 21.86], [-3.87, 7.71, 22.18], [2.15, 9.5, 22.07], [-5.06, 5.12, 21.88], [1.36, 11.62, 21.98], [-4.82, 15.86, 22.17], [-2.58, 3.43, 22.09], [-0.87, 11.71, 22.22], [-3.51, 14.02, 22.26], [-1.73, 1.24, 22.23], [-9.85, 8.74, 23.18], [-4.75, 6.32, 23.76], [-6.78, 6.72, 23.35], [-3.5, 10.91, 23.57], [-4.51, 12.88, 23.9], [1.29, 8.49, 23.91], [-2.66, 5.88, 25.26], [0.42, 10.19, 25.42], [-1.48, 10.62, 24.02], [2.91, 8.52, 25.47], [-9.95, 11.08, 37.89], [-10.96, 9.66, 35.68], [-9.24, 9.52, 34.52], [-9.95, 11.1, 33.38], [-10.96, 9.67, 31.19], [-9.92, 11.09, 28.96], [-9.24, 9.52, 27.86], [-10.97, 9.63, 26.86], [2.56, 5.47, 37.89], [1.55, 4.05, 35.68], [-8.93, 12.54, 34.52], [2.56, 5.49, 33.38], [1.55, 4.06, 31.19], [2.53, 5.49, 28.97], [-8.95, 12.49, 27.77], [1.52, 4.03, 26.73], [-6.9, 15.39, 37.89], [-7.91, 13.97, 35.68], [-6.18, 13.83, 34.52], [-6.9, 15.41, 33.38], [-7.91, 13.98, 31.19], [-6.87, 15.4, 28.94], [-6.19, 13.83, 27.8], [-7.92, 13.94, 26.8], [-0.49, 1.15, 37.89], [4.6, 8.36, 35.68], [-5.88, 16.85, 34.52], [-0.49, 1.17, 33.38], [4.6, 8.37, 31.19], [-0.52, 1.17, 28.99], [-5.89, 16.8, 27.8], [4.53, 8.32, 26.7], [-0.18, 4.17, 37.89], [-1.2, 2.75, 35.68], [0.53, 2.61, 34.52], [-0.18, 4.19, 33.38], [-1.2, 2.76, 31.19], [-0.2, 4.21, 28.96], [0.53, 2.62, 27.87], [-1.15, 2.73, 26.72], [0.12, 7.2, 37.89], [-0.89, 5.77, 35.68], [0.83, 5.63, 34.52], [0.12, 7.22, 33.38], [-0.89, 5.78, 31.19], [0.12, 7.22, 28.94], [0.82, 5.63, 27.8], [-0.93, 5.81, 26.66], [2.87, 8.49, 37.89], [1.85, 7.07, 35.68], [3.58, 6.93, 34.52], [2.87, 8.51, 33.38], [1.86, 7.08, 31.19], [2.87, 8.52, 28.98], [3.58, 6.92, 27.86], [1.89, 7.05, 26.7], [-2.93, 2.88, 37.89], [2.16, 10.09, 35.68], [3.88, 9.95, 34.52], [-2.93, 2.9, 33.38], [2.16, 10.1, 31.19], [-2.94, 2.91, 28.94], [3.89, 9.95, 27.81], [2.16, 10.09, 26.64], [-2.62, 5.9, 37.89], [-3.64, 4.48, 35.68], [-1.91, 4.34, 34.52], [-2.62, 5.92, 33.38], [-3.64, 4.49, 31.19], [-2.63, 5.92, 28.94], [-1.91, 4.34, 27.79], [-3.57, 4.53, 26.61], [-2.32, 8.92, 37.89], [-3.34, 7.5, 35.68], [-1.61, 7.36, 34.52], [-2.32, 8.94, 33.38], [-3.33, 7.51, 31.19], [-2.32, 8.92, 28.95], [-1.61, 7.37, 27.78], [-3.33, 7.51, 26.61], [0.43, 10.22, 37.89], [-0.59, 8.79, 35.68], [1.14, 8.65, 34.52], [0.43, 10.24, 33.38], [-0.59, 8.8, 31.19], [0.44, 10.25, 28.97], [1.16, 8.66, 27.81], [-0.58, 8.86, 26.7], [-5.37, 4.61, 37.89], [-0.28, 11.81, 35.68], [1.44, 11.67, 34.52], [-5.37, 4.63, 33.38], [-0.28, 11.83, 31.19], [-5.36, 4.63, 28.93], [1.46, 11.69, 27.77], [-0.24, 11.79, 26.68], [-5.07, 7.63, 37.89], [-6.08, 6.2, 35.68], [-4.35, 6.06, 34.52], [-5.06, 7.65, 33.38], [-6.08, 6.22, 31.19], [-5.05, 7.64, 28.96], [-4.35, 6.07, 27.76], [-6.14, 6.25, 26.69], [-4.76, 10.65, 37.89], [-5.78, 9.22, 35.68], [-4.05, 9.08, 34.52], [-4.76, 10.67, 33.38], [-5.77, 9.24, 31.19], [-4.77, 10.64, 28.98], [-4.05, 9.08, 27.81], [-5.79, 9.14, 26.69], [-2.01, 11.94, 37.89], [-3.03, 10.52, 35.68], [-1.3, 10.38, 34.52], [-2.01, 11.96, 33.38], [-3.03, 10.53, 31.19], [-2.0, 11.96, 28.97], [-1.3, 10.39, 27.83], [-3.07, 10.55, 26.75], [-7.81, 6.33, 37.89], [-2.73, 13.54, 35.68], [-1.0, 13.4, 34.52], [-7.81, 6.35, 33.38], [-2.72, 13.55, 31.19], [-7.79, 6.32, 28.98], [-1.0, 13.39, 27.8], [-2.75, 13.53, 26.74], [-7.51, 9.35, 37.89], [-8.52, 7.93, 35.68], [-6.79, 7.79, 34.52], [-7.51, 9.37, 33.38], [-8.52, 7.94, 31.19], [-7.51, 9.39, 28.95], [-6.79, 7.79, 27.86], [-8.58, 7.93, 26.85], [-7.2, 12.37, 37.89], [-8.22, 10.95, 35.68], [-6.49, 10.81, 34.52], [-7.2, 12.39, 33.38], [-8.21, 10.96, 31.19], [-7.25, 12.33, 28.94], [-6.52, 10.78, 27.78], [-8.22, 10.89, 26.3], [-4.46, 13.67, 37.89], [-5.47, 12.24, 35.68], [-3.74, 12.1, 34.52], [-4.45, 13.69, 33.38], [-5.47, 12.26, 31.19], [-4.48, 13.71, 28.95], [-3.75, 12.11, 27.87], [-5.48, 12.22, 26.81], [-10.25, 8.06, 37.89], [-5.17, 15.27, 35.68], [-3.44, 15.12, 34.52], [-10.25, 8.08, 33.38], [-5.16, 15.28, 31.19], [-10.31, 8.0, 28.97], [-3.48, 15.09, 27.8], [-5.29, 15.21, 26.23]], "largest_force_eV_per_A": 0.03}, "notes_on_the_results": {"warnings": ["The joined cell has rearranged, moving an atom of O in Dy₂O₃ by 1.6 Å, and another search could end elsewhere.", "The crystals have begun to react or mix, and the values include that. These atoms have lost at least half of their shortest bonds to their own crystal, and are bonded to the other: 2 O of Dy₂O₃ (from Dy to Ti)."]}, "run_times": ["structure search with the learned potential PET-MAD and D3 (360 atoms): 851 s on 16 vCPUs (AMD EPYC).", "r²SCAN+rVV10 potentials and edges of a bulk crystal in our DFT code (40 atoms): 9 s on 16 vCPUs (AMD EPYC).", "HSE06 band edges of a bulk crystal in our DFT code (40 atoms): 116 s on 60 vCPUs (AMD EPYC).", "r²SCAN+rVV10 relaxation of a slab in our DFT code, 3 runs (360 atoms): 2,653 to 3,768 s each on 60 vCPUs (AMD EPYC, Intel Xeon).", "r²SCAN+rVV10 single point of a slab in our DFT code, 3 runs (360 atoms): 748 to 1,338 s each on 60 vCPUs (AMD EPYC, Intel Xeon).", "r²SCAN+rVV10 relaxation of a slab in our DFT code, 6 runs (160 to 360 atoms): 209 to 4,049 s each on 16 vCPUs (AMD EPYC).", "r²SCAN+rVV10 single point of a slab in our DFT code, 4 runs (160 to 200 atoms): 128 to 346 s each on 16 vCPUs (AMD EPYC).", "r²SCAN+rVV10 relaxation of a slab in our DFT code, with no result as it stopped with an error, 6 runs: 1,317 to 3,846 s each on 16 vCPUs (AMD EPYC, Intel Xeon)."]}